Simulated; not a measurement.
{"formula": "Sc5Al2As", "space_group": "I4/mcm", "property": "plasma frequency and Fermi velocity", "method": {"name": "r²SCAN", "program": "The DFT code and BoltzTraP2 26.3.1", "known_error": "In our tests on 28 metals, its plasma frequencies missed the measured ones by 13% in the median and were mostly too high, most of all in the magnets Fe and FeSn, at 1.7 and 2.6 times the measured."}, "notes": ["BoltzTraP2 interpolated the bands from 1063 irreducible k-points. The sums over the Fermi surface are at 300 K, without spin–orbit coupling. The plasma frequency is Drude's, unscreened. All electrons are taken to have one mean free path λ, which isn't calculated. Correlations that make electrons heavier are left out."], "structure": {"cell": {"a": 7.577, "c": 11.452}, "sites": [["Sc", "4c", 0, 0, 0], ["Sc", "16l", 0.1588, 0.6588, 0.1517], ["Al", "8h", 0.3638, 0.8638, 0], ["As", "4a", 0, 0, 0.25]], "relaxed_in": "r²SCAN", "starting_structure": "a guess, made by putting other elements into a known structure and scaling its cell"}, "values": {"plasma_frequency_eV": 1.79, "rms_fermi_velocity_1e5_m_per_s": 2.04, "resistivity_times_mean_free_path_1e-16_ohm_m2": 33.7, "lowest_plasma_frequency_eV": 1.78, "highest_plasma_frequency_eV": 1.83, "resistivity_times_mean_free_path_along_best_axis_1e-16_ohm_m2": 33.3, "resistivity_times_mean_free_path_along_worst_axis_1e-16_ohm_m2": 33.9}, "ground_state": {"method": "r²SCAN", "program": "dft", "energy_above_hull_meV_per_atom": 86, "magnetic_order": "none"}, "notes_on_the_results": {"notes": ["The plasma frequency is 1.78 eV in the ab plane and 1.83 along c, with a root mean square of 1.79. On their own k-mesh, these sums have 0.61 states per eV and atom at the Fermi level.", "The resistivity times λ is 33.9 × 10⁻¹⁶ Ω m² in the ab plane and 33.3 along c, with a harmonic mean of 33.7."]}, "run_times": {"this_property": ["r²SCAN single point with band energies, 9 runs (16 atoms, 144 k-points): from 9 s (bands at 66 k-points) to 43 s (bands at 320 k-points) on 16 vCPUs, summing to 4.2 min.", "BoltzTraP2, band interpolation and Boltzmann transport, 5 runs (16 atoms, 9 bands): from 4 s (30 irreducible k-points) to 10 s (1,063 irreducible k-points) on 4 vCPUs (AMD EPYC), summing to 27 s.", "Together these used 70 vCPU-minutes."]}}